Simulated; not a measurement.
{"material": "amorphous Si₈₇La₁₃ oxynitride with 27% N", "family": "silicate, aluminate and oxynitride glasses", "design": {"Al": 0, "Mg": 0, "Sr": 0, "La": 13, "Y": 0, "Sc": 0, "Ta": 0, "Ti": 0, "nitrogen": 27}, "nominal_atomic_percent": {"Si": 32.16, "La": 4.81, "O": 46.01, "N": 17.02}, "method": "One small cell of this glass, which a learned potential quenched from the melt. r²SCAN in the DFT code relaxed the atoms without spin, in a cell whose volume the potential had set, and HSE06 was run on the result. A gap lies between a cell's highest filled and lowest empty levels at Γ, so tail and defect states count. The formation energy is from the elements' crystals and O₂ and N₂ molecules, with no correction. The quench is many orders of magnitude faster than any real melt's, and the glass has no hydrogen or pores, so a deposited film may be denser or lighter. This composition may crystallise, unmix or lose nitrogen when it is really melted.", "check_against_measurements": "None of these values has been checked against measurements.", "atoms_in_the_cell": {"La": 4, "N": 14, "O": 37, "Si": 26}, "shows_crystalline_order": false, "formation_energy_ev_per_atom": -2.435, "r2scan_gap_ev": 3.235, "hse06_gap_ev": 4.546, "relaxation": {"converged": true, "steps": 8, "energy_change_ev": -0.136, "largest_force_left_ev_per_angstrom": 0.054}, "structure_from_the_learned_potential": {"cubic_cell_side_angstrom": 10.335, "positions_angstrom": {"La": [[2.743, 6.833, 1.247], [4.958, 4.426, 9.887], [3.595, 0.444, 9.762], [7.922, 5.197, 7.385]], "N": [[3.796, 6.432, 5.771], [3.051, 3.507, 5.227], [3.858, 2.886, 8.265], [1.858, 7.735, 7.371], [5.109, 1.636, 6.15], [2.112, 4.934, 7.439], [6.552, 3.184, 8.382], [7.808, 1.898, 0.278], [9.616, 9.524, 7.468], [8.61, 0.519, 2.231], [5.944, 0.28, 1.471], [6.799, 9.612, 6.164], [5.525, 4.828, 4.069], [9.56, 6.857, 8.003]], "O": [[8.931, 6.795, 0.441], [8.512, 3.958, 5.648], [6.61, 8.059, 1.204], [10.192, 2.714, 1.079], [2.318, 8.549, 4.778], [5.567, 8.721, 3.623], [1.782, 5.071, 2.268], [10.211, 7.861, 5.467], [4.671, 1.69, 3.471], [1.539, 3.125, 9.468], [8.227, 9.722, 9.982], [8.081, 8.759, 3.956], [4.184, 9.162, 6.408], [0.805, 7.275, 3.044], [1.351, 2.371, 7.002], [7.148, 5.553, 1.866], [3.958, 2.022, 0.86], [9.255, 3.19, 8.888], [3.994, 8.847, 1.361], [8.839, 0.609, 5.149], [1.411, 5.578, 4.921], [6.493, 6.982, 5.504], [8.03, 1.129, 7.778], [0.189, 0.885, 9.521], [6.708, 6.052, 9.621], [2.553, 1.162, 4.913], [3.531, 6.372, 9.296], [1.09, 6.267, 9.72], [9.688, 5.087, 3.536], [5.494, 4.605, 6.648], [5.923, 3.278, 1.811], [5.241, 0.107, 8.399], [4.607, 5.514, 1.585], [8.435, 2.977, 3.077], [0.319, 2.798, 4.541], [0.222, 9.725, 3.63], [0.222, 8.647, 9.829]], "Si": [[2.17, 6.345, 8.411], [9.281, 3.692, 4.279], [8.335, 0.028, 6.607], [2.672, 5.095, 5.8], [0.839, 5.642, 3.403], [0.106, 2.507, 9.82], [9.995, 7.096, 9.607], [8.798, 2.18, 1.739], [3.083, 7.996, 6.112], [1.633, 2.435, 5.385], [9.669, 9.858, 9.168], [0.081, 8.0, 7.076], [5.336, 5.746, 5.367], [5.491, 9.0, 1.984], [2.261, 3.325, 8.008], [5.26, 2.988, 7.275], [6.712, 8.499, 4.816], [5.152, 1.825, 1.941], [0.817, 8.381, 4.251], [7.826, 2.28, 8.929], [5.808, 4.821, 2.497], [7.578, 0.288, 0.858], [7.306, 6.646, 0.675], [8.983, 10.122, 3.726], [3.986, 2.035, 4.889], [5.327, 10.301, 6.788]]}}, "structure_relaxed_by_dft": {"cubic_cell_side_angstrom": 10.335, "positions_angstrom": {"La": [[2.766, 6.798, 1.282], [4.948, 4.369, 9.911], [3.643, 0.356, 9.741], [7.902, 5.207, 7.421]], "N": [[3.794, 6.446, 5.749], [3.026, 3.523, 5.237], [3.838, 2.872, 8.242], [1.868, 7.737, 7.379], [5.076, 1.644, 6.119], [2.103, 4.943, 7.439], [6.534, 3.176, 8.355], [7.815, 1.904, 0.282], [9.614, 9.521, 7.478], [8.654, 0.538, 2.219], [5.98, 0.263, 1.504], [6.805, 9.629, 6.143], [5.552, 4.803, 4.083], [9.559, 6.859, 8.015]], "O": [[8.945, 6.815, 0.457], [8.536, 3.996, 5.647], [6.601, 8.008, 1.22], [10.188, 2.768, 1.071], [2.306, 8.545, 4.792], [5.549, 8.692, 3.62], [1.838, 5.038, 2.33], [10.197, 7.869, 5.481], [4.597, 1.684, 3.435], [1.523, 3.14, 9.447], [8.199, 9.722, 9.987], [8.067, 8.765, 3.942], [4.177, 9.189, 6.408], [0.825, 7.253, 3.049], [1.306, 2.387, 6.981], [7.193, 5.523, 1.893], [4.035, 1.987, 0.795], [9.222, 3.219, 8.896], [4.015, 8.853, 1.34], [8.872, 0.596, 5.149], [1.376, 5.594, 4.949], [6.481, 6.991, 5.513], [8.058, 1.12, 7.799], [0.127, 0.913, 9.528], [6.749, 5.988, 9.643], [2.521, 1.184, 4.91], [3.53, 6.329, 9.323], [1.098, 6.305, 9.745], [9.688, 5.09, 3.504], [5.466, 4.622, 6.67], [5.918, 3.268, 1.828], [5.297, 0.131, 8.37], [4.655, 5.534, 1.585], [8.424, 2.976, 3.085], [0.316, 2.819, 4.501], [0.217, 9.694, 3.611], [0.214, 8.678, 9.831]], "Si": [[2.177, 6.336, 8.43], [9.27, 3.717, 4.272], [8.351, 0.035, 6.606], [2.657, 5.117, 5.799], [0.852, 5.62, 3.412], [0.085, 2.535, 9.814], [9.998, 7.118, 9.614], [8.811, 2.2, 1.732], [3.093, 8.001, 6.109], [1.611, 2.46, 5.374], [9.635, 9.875, 9.176], [0.081, 7.991, 7.088], [5.335, 5.737, 5.371], [5.501, 8.976, 1.978], [2.246, 3.319, 7.978], [5.234, 2.993, 7.254], [6.7, 8.493, 4.806], [5.166, 1.814, 1.939], [0.807, 8.352, 4.253], [7.808, 2.295, 8.921], [5.836, 4.822, 2.508], [7.589, 0.302, 0.868], [7.327, 6.605, 0.69], [8.987, 10.114, 3.718], [3.949, 2.059, 4.865], [5.337, 10.324, 6.76]]}}, "run_times": ["a learned potential's quench at 7 K/ps in LAMMPS, 4 melts to a run, 4 runs (398 to 403 atoms): 5,073 to 5,853 s each on 4 vCPUs (AMD EPYC).", "a learned potential's quench of 6 small cells in LAMMPS (81 atoms): 207 s on 4 vCPUs (AMD EPYC).", "r²SCAN relaxation, 6 runs (79 to 81 atoms): 20 to 80 s each on 16 vCPUs (AMD EPYC, Intel Xeon).", "r²SCAN single point, 6 runs (79 to 81 atoms): 5 to 21 s each on 16 vCPUs (AMD EPYC, Intel Xeon).", "HSE06 single point, 6 runs (79 to 81 atoms): 12 to 60 s each on 16 vCPUs (AMD EPYC, Intel Xeon)."]}